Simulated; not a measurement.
{"material": "Fm-3m Al(111) on Pna2₁ MgSiN₂(100)", "family": "metals on semiconductors and insulators", "design": {"substrate": "MgSiN2", "film": "Al", "fit": 1}, "method": "One abrupt interface between two stoichiometric slabs in vacuum, at 0 K, with the film strained to the substrate. Indices are on the axes of each space group's standard setting. Each crystal was relaxed beforehand in r²SCAN+rVV10 in VASP. The learned potential PET-MAD ranked its faces and endings, and with D3 chose the arrangement, and but for magnetic metals and some other magnets set the film's thinning and inner displacements and each slab's far face, which DFT holds as they are. r²SCAN+rVV10 in our DFT code (PAW, 480 eV, dipole correction) relaxed up to 6 Å on each side of the interface, and the same atoms of each slab alone, for up to three pairs of endings. The values are those of the pair with the highest work of separation less the cost of its two cuts, which is the potential's less what the bare slabs gain in DFT. Band edges are those of the unstrained bulk crystals in HSE06, plus any spin–orbit shift from r²SCAN in VASP, lined up by the atoms' potentials in each slab's middle, and followed to the interface along any field there.", "check_against_measurements": {"summary": "The barriers were compared with published measurements on 249 pairs, whatever face was measured and with a pair's two barriers related by its measured gap, and were 0.45 eV off for electrons and 0.53 for holes (root mean square), with the largest misses on wide gaps. Their differences between two substrates under one metal beat predicting none, though for electrons only narrowly without the gaps of over 5 eV, but those between two metals on one substrate didn't: they were 0.44 eV off against 0.38, though 70% of those measured at 0.2 eV or more had the right sign. The works were compared with those of 62 pairs, mostly from liquid drops on ceramics or glass and then raised by 28% (the median by which the solid metals' calculated surface energies exceed their liquids' measured surface tensions), and were 0.76 J/m² too high on average, most of all on nitrides, SiC and diamond, and their differences were worse than predicting none (1.04 against 0.54 J/m²). The dipole is unchecked. Where two metals' barriers were calculated to differ by 0.65 eV or more, the measured difference was typically a third of that, so a ranking of metals is the calculation's, and may not hold in real contacts. The 25 electron barriers that were calculated at 0.6 eV or less, with 1.5 eV or more for holes, were 0.5 eV too low on average. About a fifth of the library was added after this comparison: most of its magnets, ordered alloys and semimetals, every crystal of over 24 atoms, and those with Pr, Nd or a noble gas. Eleven electron barriers with those metals, seven of them Cr's, were then 0.77 eV off, or 0.43 without Cr on BN, which was 2.2 eV too low. Three more were stopped unfinished.", "properties": {"electron barrier": {"bar": "missed, with an error in a change of substrate of 0.63 eV, against a bar of 0.40 and 1.31 for predicting no change", "least_change_taken_as_resolved": "0.65 eV"}, "hole barrier": {"bar": "missed, with an error in a change of substrate of 0.80 eV, against a bar of 0.40 and 1.71 for predicting no change", "least_change_taken_as_resolved": "0.8 eV"}}, "failed": {"a barrier's change between two metals on one substrate": "an error of 0.44 eV, against a bar of 0.40 and 0.38 for predicting no change", "work of separation": "an error in a change of 1.04 J/m², against a bar of 0.45 and 0.54 for predicting no change"}}, "known_limit": "Against measurements of liquid metals on crystals with a gap, this method's works of separation did worse than predicting no change. They are those of ideal, clean faces, and can be many times the measured ones, above all on diamond, SiC and nitrides.", "warnings": ["Nothing tests how far the two crystals would react in time, or whether this interface could be grown. Other faces, endings or oxygen contents can give very different values."], "substrate": {"formula": "MgSiN2", "space_group": "Pna2_1", "lattice_lengths_A": [5.261, 6.445, 4.974], "face": "(100)", "cells_in_the_ending": 1, "outer_planes_before_relaxing": "MgSiN, N at 0.3 Å, MgSiN at 0.9 Å, N at 1.1 Å", "on_the_relaxed_bare_face": "each element's outermost atom lies at a depth of 0.0 Å for N, 0.0 Å for Mg and 0.6 Å for Si", "hse06_gap_eV": 5.59, "r2scan_rvv10_gap_without_spin_orbit_coupling_eV": 4.77, "spin_orbit_coupling_included": false, "bare_ionisation_energy_eV": 6.36, "bare_electron_affinity_eV": 0.78}, "film": {"formula": "Al", "space_group": "Fm-3m", "lattice_lengths_A": [3.978, 3.978, 3.978], "face": "(111)", "cells_in_the_ending": 1, "outer_planes_before_relaxing": "Al, Al at 2.3 Å", "note": "The lattice lengths are the unstrained crystal's, and the bare levels the strained film's.", "bare_work_function_eV": 4.12}, "fit": "14 cells of Al(111) on 3 of MgSiN₂(100), with [1-21] along [001], in 96.2 Å² and 252 atoms; the film is strained by +2.1% and −1.8% in the plane and +0.1% along its normal", "values": {"electron_barrier_eV": 2.69, "hole_barrier_eV": 2.89, "work_of_separation_J_per_m2": 1.81, "shortest_distance_across_A": 1.89, "interface_dipole_eV": 0.65}, "standard_errors": {}, "definitions": {"electron_barrier_eV": "The substrate's conduction edge less the Fermi level.", "hole_barrier_eV": "The Fermi level less the substrate's valence edge.", "work_of_separation_J_per_m2": "The energy to part the interface into two relaxed slabs, with the film still strained.", "shortest_distance_across_A": "The shortest distance between an atom of the substrate and one of the film.", "interface_dipole_eV": "How far joining raises the film's levels against the substrate's, from where a common vacuum level puts them."}, "search": ["the learned potential PET-MAD, with D3's dispersion, relaxed 32 placings, and has a work of separation of 1.92 J/m² for this one", "MgSiN₂ ends, before relaxing and in one cell of its face, in MgSiN, N at 0.3 Å, MgSiN at 0.9 Å, N at 1.1 Å"], "other_endings": [], "bonding": "shortest distance across 1.89 Å (Al–N, the film's atom first); contacts within 1.17 times their covalent radii and 0.7 Å of both atoms' shortest: Al–N 6.2 per nm² at 1.89–2.05 Å, Al–Si 3.1 per nm² at 2.53–2.69 Å, Al–Mg 4.2 per nm² at 2.81–2.99 Å", "structure": {"cell_A": [[4.974, 0.0, 0.0], [0.0, 19.336, 0.0], [0.0, 0.0, 44.8]], "symbols": "N Mg Si N N Si Mg N N Mg Si N N Si Mg N N Mg Si N N Si Mg N N Mg Si N N Si Mg N N Mg Si N N Si Mg N N Mg Si N N Si Mg N N Mg Si N N Si Mg N N Mg Si N N Si Mg N N Mg Si N N Si Mg N N Mg Si N N Si Mg N N Mg Si N N Si Mg N N Mg Si N N Si Mg N N Mg Si N N Si Mg N N Mg Si N N Si Mg N N Mg Si N N Si Mg N N Mg Si N N Si Mg N N Mg Si N N Si Mg N N Mg Si N N Si Mg N N Mg Si N N Si Mg N N Mg Si N N Si Mg N N Mg Si N N Si Mg N Al Al Al Al Al Al Al Al Al Al Al Al Al Al Al Al Al Al Al Al Al Al Al Al Al Al Al Al Al Al Al Al Al Al Al Al Al Al Al Al Al Al Al Al Al Al Al Al Al Al Al Al Al Al Al Al Al Al Al Al Al Al Al Al Al Al Al Al Al Al Al Al Al Al Al Al Al Al Al Al Al Al Al Al", "substrate_atoms": 168, "positions_from_the_learned_potential_A": [[0.39, 5.49, 7.06], [2.4, 5.61, 7.1], [2.31, 2.47, 7.62], [0.69, 2.6, 7.4], [3.2, 3.86, 7.85], [4.96, 4.11, 7.91], [4.97, 0.76, 7.96], [2.89, 0.97, 8.15], [0.36, 4.2, 9.68], [2.49, 4.06, 9.85], [2.41, 0.79, 9.88], [0.7, 0.61, 9.97], [3.19, 5.84, 10.5], [4.92, 5.63, 10.59], [4.97, 2.42, 10.66], [2.87, 2.22, 10.79], [0.38, 5.44, 12.28], [2.48, 5.65, 12.42], [2.42, 2.41, 12.49], [0.69, 2.61, 12.6], [3.18, 3.84, 13.11], [4.91, 4.03, 13.23], [4.97, 0.79, 13.3], [2.87, 1.0, 13.43], [0.38, 4.22, 14.91], [2.48, 4.01, 15.05], [2.42, 0.81, 15.12], [0.69, 0.62, 15.23], [3.18, 5.83, 15.74], [4.91, 5.64, 15.86], [4.97, 2.43, 15.93], [2.87, 2.22, 16.06], [0.38, 5.44, 17.54], [2.48, 5.65, 17.68], [2.42, 2.41, 17.75], [0.69, 2.61, 17.86], [3.18, 3.84, 18.37], [4.91, 4.03, 18.49], [4.97, 0.79, 18.56], [2.87, 1.0, 18.69], [0.38, 4.22, 20.17], [2.47, 4.01, 20.27], [2.43, 0.83, 20.38], [0.7, 0.63, 20.5], [3.17, 5.8, 20.99], [4.89, 5.62, 21.08], [4.97, 2.44, 21.18], [2.87, 2.26, 21.34], [0.36, 5.41, 22.76], [2.46, 5.56, 22.92], [2.43, 2.38, 23.05], [0.7, 2.61, 23.14], [3.18, 3.79, 23.8], [4.92, 4.04, 23.75], [4.96, 0.8, 23.84], [2.88, 0.97, 23.91], [0.39, 11.93, 7.06], [2.4, 12.06, 7.1], [2.31, 8.91, 7.62], [0.69, 9.04, 7.4], [3.2, 10.3, 7.85], [4.96, 10.56, 7.91], [4.97, 7.2, 7.96], [2.89, 7.42, 8.15], [0.36, 10.65, 9.68], [2.49, 10.5, 9.85], [2.41, 7.23, 9.88], [0.7, 7.06, 9.97], [3.19, 12.28, 10.5], [4.92, 12.07, 10.59], [4.97, 8.87, 10.66], [2.87, 8.66, 10.79], [0.38, 11.89, 12.28], [2.48, 12.1, 12.42], [2.42, 8.86, 12.49], [0.69, 9.05, 12.6], [3.18, 10.28, 13.11], [4.91, 10.48, 13.23], [4.97, 7.24, 13.3], [2.87, 7.45, 13.43], [0.38, 10.67, 14.91], [2.48, 10.46, 15.05], [2.42, 7.25, 15.12], [0.69, 7.06, 15.23], [3.18, 12.27, 15.74], [4.91, 12.08, 15.86], [4.97, 8.88, 15.93], [2.87, 8.67, 16.06], [0.38, 11.89, 17.54], [2.48, 12.1, 17.68], [2.42, 8.86, 17.75], [0.69, 9.05, 17.86], [3.18, 10.28, 18.37], [4.91, 10.48, 18.49], [4.97, 7.24, 18.56], [2.87, 7.45, 18.69], [0.37, 10.67, 20.18], [2.48, 10.47, 20.3], [2.42, 7.24, 20.36], [0.69, 7.05, 20.48], [3.17, 12.28, 21.06], [4.9, 12.08, 21.12], [4.97, 8.86, 21.14], [2.87, 8.66, 21.3], [0.37, 11.85, 22.83], [2.51, 12.06, 23.07], [2.43, 8.73, 22.98], [0.71, 8.98, 23.08], [3.2, 10.12, 23.74], [4.95, 10.4, 23.73], [4.96, 7.17, 23.79], [2.85, 7.31, 23.87], [0.39, 18.38, 7.06], [2.4, 18.5, 7.1], [2.31, 15.36, 7.62], [0.69, 15.49, 7.4], [3.2, 16.75, 7.85], [4.96, 17.0, 7.91], [4.97, 13.65, 7.96], [2.89, 13.86, 8.15], [0.36, 17.09, 9.68], [2.49, 16.95, 9.85], [2.41, 13.68, 9.88], [0.7, 13.5, 9.97], [3.19, 18.73, 10.5], [4.92, 18.52, 10.59], [4.97, 15.31, 10.66], [2.87, 15.11, 10.79], [0.38, 18.33, 12.28], [2.48, 18.54, 12.42], [2.42, 15.3, 12.49], [0.69, 15.5, 12.6], [3.18, 16.73, 13.11], [4.91, 16.92, 13.23], [4.97, 13.68, 13.3], [2.87, 13.89, 13.43], [0.38, 17.11, 14.91], [2.48, 16.9, 15.05], [2.42, 13.7, 15.12], [0.69, 13.51, 15.23], [3.18, 18.72, 15.74], [4.91, 18.53, 15.86], [4.97, 15.32, 15.93], [2.87, 15.11, 16.06], [0.38, 18.33, 17.54], [2.48, 18.54, 17.68], [2.42, 15.3, 17.75], [0.69, 15.5, 17.86], [3.18, 16.73, 18.37], [4.91, 16.92, 18.49], [4.97, 13.68, 18.56], [2.87, 13.89, 18.69], [0.38, 17.14, 20.17], [2.47, 16.93, 20.28], [2.43, 13.71, 20.39], [0.69, 13.5, 20.51], [3.18, 18.74, 21.0], [4.9, 18.54, 21.1], [4.96, 15.33, 21.13], [2.86, 15.17, 21.3], [0.38, 18.35, 22.8], [2.46, 18.58, 22.93], [2.42, 15.33, 22.98], [0.68, 15.52, 23.06], [3.15, 16.79, 23.71], [4.91, 16.93, 23.7], [0.0, 13.7, 23.8], [2.88, 13.96, 23.9], [4.6, 0.95, 37.74], [3.76, 18.91, 35.43], [0.42, 18.92, 33.13], [4.56, 0.96, 30.83], [3.69, 18.92, 28.48], [0.37, 18.76, 26.28], [4.6, 3.71, 37.74], [3.76, 2.34, 35.43], [0.42, 2.34, 33.13], [4.56, 3.72, 30.83], [3.68, 2.34, 28.47], [0.44, 2.34, 26.34], [2.11, 2.33, 37.74], [1.27, 0.96, 35.43], [2.91, 0.96, 33.13], [2.08, 2.34, 30.83], [1.26, 0.94, 28.52], [2.75, 0.8, 25.79], [4.6, 6.48, 37.74], [3.76, 5.1, 35.43], [0.42, 5.11, 33.13], [4.56, 6.49, 30.83], [3.71, 5.08, 28.38], [0.45, 5.14, 26.12], [2.11, 5.09, 37.74], [1.27, 3.72, 35.43], [2.91, 3.72, 33.13], [2.08, 5.11, 30.83], [1.26, 3.75, 28.49], [2.91, 3.83, 25.78], [4.6, 9.24, 37.74], [3.76, 7.86, 35.43], [0.42, 7.87, 33.13], [4.56, 9.25, 30.83], [3.66, 7.82, 28.56], [0.25, 8.0, 26.45], [2.11, 7.86, 37.74], [1.27, 6.48, 35.43], [2.91, 6.49, 33.13], [2.08, 7.87, 30.83], [1.24, 6.48, 28.51], [2.7, 6.9, 25.73], [4.6, 12.0, 37.74], [3.76, 10.63, 35.43], [0.42, 10.63, 33.13], [4.56, 12.01, 30.83], [3.75, 10.55, 28.59], [0.49, 10.72, 26.22], [2.11, 10.62, 37.74], [1.27, 9.24, 35.43], [2.91, 9.25, 33.13], [2.08, 10.63, 30.83], [1.28, 9.26, 28.54], [3.01, 9.63, 25.65], [4.6, 14.76, 37.74], [3.76, 13.39, 35.43], [0.42, 13.39, 33.13], [4.56, 14.77, 30.83], [3.7, 13.44, 28.66], [0.39, 13.38, 26.55], [2.11, 13.38, 37.74], [1.27, 12.01, 35.43], [2.91, 12.01, 33.13], [2.08, 13.39, 30.83], [1.21, 11.99, 28.67], [2.88, 12.02, 26.61], [4.6, 17.52, 37.74], [3.76, 16.15, 35.43], [0.42, 16.15, 33.13], [4.56, 17.54, 30.83], [3.71, 16.17, 28.43], [0.48, 16.05, 26.21], [2.11, 16.14, 37.74], [1.27, 14.77, 35.43], [2.91, 14.77, 33.13], [2.08, 16.15, 30.83], [1.27, 14.81, 28.6], [2.85, 14.45, 25.73], [2.11, 18.91, 37.74], [1.27, 17.53, 35.43], [2.91, 17.54, 33.13], [2.08, 18.92, 30.83], [1.26, 17.51, 28.49], [2.92, 17.19, 25.68]], "relaxed_positions_A": [[0.39, 5.49, 7.06], [2.4, 5.61, 7.1], [2.31, 2.47, 7.62], [0.69, 2.6, 7.4], [3.2, 3.86, 7.85], [4.96, 4.11, 7.91], [4.97, 0.76, 7.96], [2.89, 0.97, 8.15], [0.36, 4.2, 9.68], [2.49, 4.06, 9.85], [2.41, 0.79, 9.88], [0.7, 0.61, 9.97], [3.19, 5.84, 10.5], [4.92, 5.63, 10.59], [4.97, 2.42, 10.66], [2.87, 2.22, 10.79], [0.38, 5.44, 12.28], [2.48, 5.65, 12.42], [2.42, 2.41, 12.49], [0.69, 2.61, 12.6], [3.18, 3.84, 13.11], [4.91, 4.03, 13.23], [4.97, 0.79, 13.3], [2.87, 1.0, 13.43], [0.38, 4.22, 14.91], [2.48, 4.01, 15.05], [2.42, 0.81, 15.12], [0.69, 0.62, 15.23], [3.18, 5.83, 15.74], [4.91, 5.64, 15.86], [4.97, 2.43, 15.93], [2.87, 2.22, 16.06], [0.38, 5.44, 17.54], [2.48, 5.65, 17.68], [2.42, 2.41, 17.75], [0.69, 2.61, 17.86], [3.18, 3.84, 18.37], [4.91, 4.03, 18.49], [4.97, 0.79, 18.56], [2.87, 1.0, 18.69], [0.39, 4.22, 20.16], [2.47, 4.01, 20.29], [2.43, 0.83, 20.39], [0.7, 0.64, 20.5], [3.18, 5.81, 20.99], [4.9, 5.63, 21.09], [4.98, 2.45, 21.21], [2.87, 2.26, 21.34], [0.39, 5.41, 22.75], [2.48, 5.56, 22.94], [2.45, 2.38, 23.05], [0.72, 2.62, 23.15], [3.2, 3.79, 23.8], [4.95, 4.06, 23.79], [5.0, 0.8, 23.85], [2.9, 0.97, 23.91], [0.39, 11.93, 7.06], [2.4, 12.06, 7.1], [2.31, 8.91, 7.62], [0.69, 9.04, 7.4], [3.2, 10.3, 7.85], [4.96, 10.56, 7.91], [4.97, 7.2, 7.96], [2.89, 7.42, 8.15], [0.36, 10.65, 9.68], [2.49, 10.5, 9.85], [2.41, 7.23, 9.88], [0.7, 7.06, 9.97], [3.19, 12.28, 10.5], [4.92, 12.07, 10.59], [4.97, 8.87, 10.66], [2.87, 8.66, 10.79], [0.38, 11.89, 12.28], [2.48, 12.1, 12.42], [2.42, 8.86, 12.49], [0.69, 9.05, 12.6], [3.18, 10.28, 13.11], [4.91, 10.48, 13.23], [4.97, 7.24, 13.3], [2.87, 7.45, 13.43], [0.38, 10.67, 14.91], [2.48, 10.46, 15.05], [2.42, 7.25, 15.12], [0.69, 7.06, 15.23], [3.18, 12.27, 15.74], [4.91, 12.08, 15.86], [4.97, 8.88, 15.93], [2.87, 8.67, 16.06], [0.38, 11.89, 17.54], [2.48, 12.1, 17.68], [2.42, 8.86, 17.75], [0.69, 9.05, 17.86], [3.18, 10.28, 18.37], [4.91, 10.48, 18.49], [4.97, 7.24, 18.56], [2.87, 7.45, 18.69], [0.38, 10.67, 20.18], [2.48, 10.47, 20.32], [2.42, 7.24, 20.37], [0.69, 7.05, 20.48], [3.18, 12.28, 21.07], [4.91, 12.08, 21.14], [4.97, 8.86, 21.18], [2.88, 8.66, 21.31], [0.38, 11.85, 22.84], [2.52, 12.06, 23.1], [2.44, 8.73, 23.0], [0.72, 8.98, 23.09], [3.21, 10.11, 23.77], [4.97, 10.4, 23.78], [4.99, 7.17, 23.82], [2.87, 7.3, 23.88], [0.39, 18.38, 7.06], [2.4, 18.5, 7.1], [2.31, 15.36, 7.62], [0.69, 15.49, 7.4], [3.2, 16.75, 7.85], [4.96, 17.0, 7.91], [4.97, 13.65, 7.96], [2.89, 13.86, 8.15], [0.36, 17.09, 9.68], [2.49, 16.95, 9.85], [2.41, 13.68, 9.88], [0.7, 13.5, 9.97], [3.19, 18.73, 10.5], [4.92, 18.52, 10.59], [4.97, 15.31, 10.66], [2.87, 15.11, 10.79], [0.38, 18.33, 12.28], [2.48, 18.54, 12.42], [2.42, 15.3, 12.49], [0.69, 15.5, 12.6], [3.18, 16.73, 13.11], [4.91, 16.92, 13.23], [4.97, 13.68, 13.3], [2.87, 13.89, 13.43], [0.38, 17.11, 14.91], [2.48, 16.9, 15.05], [2.42, 13.7, 15.12], [0.69, 13.51, 15.23], [3.18, 18.72, 15.74], [4.91, 18.53, 15.86], [4.97, 15.32, 15.93], [2.87, 15.11, 16.06], [0.38, 18.33, 17.54], [2.48, 18.54, 17.68], [2.42, 15.3, 17.75], [0.69, 15.5, 17.86], [3.18, 16.73, 18.37], [4.91, 16.92, 18.49], [4.97, 13.68, 18.56], [2.87, 13.89, 18.69], [0.38, 17.13, 20.17], [2.48, 16.93, 20.29], [2.43, 13.7, 20.4], [0.69, 13.5, 20.5], [3.19, 18.74, 21.01], [4.91, 18.54, 21.12], [4.96, 15.33, 21.15], [2.87, 15.16, 21.3], [0.4, 18.34, 22.8], [2.48, 18.57, 22.95], [2.42, 15.33, 22.99], [0.69, 15.52, 23.06], [3.17, 16.78, 23.71], [4.93, 16.93, 23.75], [0.02, 13.7, 23.83], [2.89, 13.95, 23.91], [4.57, 0.94, 37.86], [3.73, 18.9, 35.54], [0.39, 18.91, 33.25], [4.54, 0.95, 30.95], [3.68, 18.92, 28.53], [0.42, 18.79, 26.33], [4.57, 3.71, 37.86], [3.73, 2.33, 35.54], [0.39, 2.34, 33.25], [4.54, 3.72, 30.95], [3.68, 2.33, 28.53], [0.46, 2.32, 26.39], [2.09, 2.32, 37.86], [1.24, 0.95, 35.54], [2.88, 0.95, 33.25], [2.05, 2.34, 30.95], [1.24, 0.94, 28.6], [2.82, 0.84, 25.79], [4.57, 6.47, 37.86], [3.73, 5.09, 35.54], [0.39, 5.1, 33.25], [4.54, 6.48, 30.95], [3.7, 5.09, 28.37], [0.47, 5.13, 26.14], [2.09, 5.09, 37.86], [1.24, 3.71, 35.54], [2.88, 3.72, 33.25], [2.05, 5.1, 30.95], [1.25, 3.74, 28.57], [2.92, 3.84, 25.77], [4.57, 9.23, 37.86], [3.73, 7.85, 35.54], [0.39, 7.86, 33.25], [4.54, 9.24, 30.95], [3.64, 7.82, 28.6], [0.32, 7.99, 26.5], [2.09, 7.85, 37.86], [1.24, 6.47, 35.54], [2.88, 6.48, 33.25], [2.05, 7.86, 30.95], [1.23, 6.48, 28.59], [2.76, 6.86, 25.74], [4.57, 11.99, 37.86], [3.73, 10.62, 35.54], [0.39, 10.62, 33.25], [4.54, 12.0, 30.95], [3.74, 10.55, 28.66], [0.49, 10.71, 26.25], [2.09, 10.61, 37.86], [1.24, 9.24, 35.54], [2.88, 9.24, 33.25], [2.05, 10.62, 30.95], [1.25, 9.26, 28.65], [2.99, 9.62, 25.69], [4.57, 14.75, 37.86], [3.73, 13.38, 35.54], [0.39, 13.38, 33.25], [4.54, 14.77, 30.95], [3.68, 13.43, 28.74], [0.36, 13.39, 26.6], [2.09, 13.37, 37.86], [1.24, 12.0, 35.54], [2.88, 12.0, 33.25], [2.05, 13.38, 30.95], [1.18, 11.98, 28.76], [2.86, 12.02, 26.64], [4.57, 17.52, 37.86], [3.73, 16.14, 35.54], [0.39, 16.15, 33.25], [4.54, 17.53, 30.95], [3.68, 16.16, 28.44], [0.48, 16.06, 26.24], [2.09, 16.14, 37.86], [1.24, 14.76, 35.54], [2.88, 14.77, 33.25], [2.05, 16.15, 30.95], [1.24, 14.79, 28.68], [2.82, 14.46, 25.74], [2.09, 18.9, 37.86], [1.24, 17.52, 35.54], [2.88, 17.53, 33.25], [2.05, 18.91, 30.95], [1.23, 17.51, 28.56], [2.9, 17.21, 25.69]], "largest_force_eV_per_A": 0.048}, "run_times": ["structure search with the learned potential PET-MAD and D3 (252 atoms): 484 s on 16 vCPUs (Intel Xeon).", "r²SCAN+rVV10 potentials and edges of a bulk crystal in our DFT code (16 atoms): 6 s on 16 vCPUs (AMD EPYC).", "HSE06 band edges of a bulk crystal in our DFT code (16 atoms): 16 s on 16 vCPUs (AMD EPYC).", "r²SCAN+rVV10 relaxation of a slab in our DFT code, 3 runs (84 to 252 atoms): 21 to 927 s each on 16 vCPUs (AMD EPYC).", "r²SCAN+rVV10 single point of a slab in our DFT code, 3 runs (84 to 252 atoms): 33 to 364 s each on 16 vCPUs (AMD EPYC, Intel Xeon)."]}